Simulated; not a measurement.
{"material": "F-43m LiZnN(110) on F-43m CdSe(110)", "family": "junctions of semiconductors and insulators", "design": {"substrate": "CdSe F-43m", "film": "LiZnN", "fit": 1}, "method": "One abrupt interface between two stoichiometric slabs in vacuum, at 0 K, with the film strained to the substrate. Indices are on the axes of each space group's standard setting. Each crystal was relaxed beforehand in r²SCAN+rVV10 in VASP. The learned potential PET-MAD ranked its faces and endings, and with D3 chose the arrangement, and but for magnetic metals and some other magnets set the film's thinning and inner displacements and each slab's far face, which DFT holds as they are. r²SCAN+rVV10 in our DFT code (PAW, 480 eV, dipole correction) relaxed up to 6 Å on each side of the interface, and the same atoms of each slab alone, for up to three pairs of endings. The values are those of the pair with the highest work of separation less the cost of its two cuts, which is the potential's less what the bare slabs gain in DFT. Band edges are those of the unstrained bulk crystals in HSE06, plus any spin–orbit shift from r²SCAN in VASP, lined up by the atoms' potentials in each slab's middle, and followed to the interface along any field there.", "check_against_measurements": {"summary": "The valence offsets were compared with published measurements on 103 pairs, whatever face was measured, and the conduction offsets on 40, many of them derived from measured gaps. They were 0.91 and 0.93 eV off (root mean square). Half of the valence offsets were within 0.38 eV, but 19 missed by over 1 eV, and the worst by 3.9 eV. Sorted afterwards, those with a face that is said to be made neutral by a partly filled plane, or with a warning of a field, did no better than predicting no change, and those with a gap of over 6 eV were about 1.2 eV off. The work and the dipole are unchecked. About a fifth of the library was added after this comparison: most of its magnets, ordered alloys and semimetals, every crystal of over 24 atoms, and those with Pr, Nd or a noble gas.", "properties": {"valence offset": {"bar": "missed, with a mean error in a change of 0.92 eV, against a bar of 0.35 and 1.76 for predicting no change", "least_change_taken_as_resolved": "0.95 eV"}, "conduction offset": {"bar": "missed, with a mean error in a change of 0.70 eV, against a bar of 0.35 and 1.42 for predicting no change", "least_change_taken_as_resolved": "0.95 eV"}}}, "known_limit": "Our DFT code often warns that a k-mesh, which is shifted off Γ, lacks the crystal's symmetry. For 107 bulk crystals with that warning, the HSE06 gaps were within 0.1 eV of VASP's. Its effect on the slabs is untested.", "warnings": ["Nothing tests how far the two crystals would react in time, or whether this interface could be grown. Other faces, endings or oxygen contents can give very different values."], "caution": "Some of these results are doubtful; see the notes after them.", "substrate": {"formula": "CdSe", "space_group": "F-43m", "lattice_lengths_A": [6.111, 6.111, 6.111], "face": "(110)", "cells_in_the_ending": 1, "outer_planes_before_relaxing": "CdSe, CdSe at 2.2 Å", "on_the_relaxed_bare_face": "each element's outermost atom lies at a depth of 0.0 Å for Se and 0.7 Å for Cd", "hse06_gap_eV": 1.39, "r2scan_rvv10_gap_without_spin_orbit_coupling_eV": 1.01, "spin_orbit_coupling_included": true, "bare_ionisation_energy_eV": 6.18, "bare_electron_affinity_eV": 4.79}, "film": {"formula": "LiZnN", "space_group": "F-43m", "lattice_lengths_A": [4.86, 4.86, 4.86], "face": "(110)", "cells_in_the_ending": 1, "outer_planes_before_relaxing": "LiZnN, LiZnN at 1.7 Å", "on_the_relaxed_bare_face": "each element's outermost atom lies at a depth of 0.0 Å for Li, 0.3 Å for N and 0.5 Å for Zn", "note": "The lattice lengths are the unstrained crystal's, and the bare levels the strained film's.", "hse06_gap_eV": 1.9, "r2scan_rvv10_gap_without_spin_orbit_coupling_eV": 1.03, "spin_orbit_coupling_included": true, "bare_ionisation_energy_eV": 4.73, "bare_electron_affinity_eV": 2.83}, "fit": "3 cells of LiZnN(110) on 2 of CdSe(110), with [1-1-2] along [001], in 52.8 Å² and 161 atoms; the film is strained by +2.7% and +2.7% in the plane and −1.2% along its normal", "values": {"valence_offset_eV": 0.3, "conduction_offset_eV": 0.81, "work_of_separation_J_per_m2": 0.93, "shortest_distance_across_A": 2.22, "interface_dipole_eV": -1.15, "alignment": "staggered (type II), with the lower conduction edge in CdSe and the higher valence edge in LiZnN"}, "standard_errors": {}, "definitions": {"valence_offset_eV": "The film's valence edge less the substrate's.", "conduction_offset_eV": "The film's conduction edge less the substrate's.", "work_of_separation_J_per_m2": "The energy to part the interface into two relaxed slabs, with the film still strained.", "shortest_distance_across_A": "The shortest distance between an atom of the substrate and one of the film.", "interface_dipole_eV": "How far joining raises the film's levels against the substrate's, from where a common vacuum level puts them."}, "search": ["the learned potential PET-MAD, with D3's dispersion, relaxed 32 placings, and has a work of separation of 0.98 J/m² for this one", "CdSe ends, before relaxing and in one cell of its face, in CdSe, CdSe at 2.2 Å", "LiZnN ends, before relaxing and in one cell of its face, in LiZnN, LiZnN at 1.7 Å"], "other_endings": [], "bonding": "shortest distance across 2.22 Å (N–Cd, the film's atom first); contacts within 1.17 times their covalent radii and 0.7 Å of both atoms' shortest: N–Cd 3.8 per nm² at 2.22–2.27 Å, Li–Se 5.7 per nm² at 2.47–2.76 Å, Zn–Se 1.9 per nm² at 2.51 Å, Zn–Cd 1.9 per nm² at 2.89 Å, Li–Cd 3.8 per nm² at 2.92 Å", "structure": {"cell_A": [[0.0, 6.111, 0.0], [-8.642, 0.0, 0.0], [0.0, 0.0, 57.6]], "symbols": "Cd Se Cd Se Cd Se Cd Se Cd Se Cd Se Cd Se Cd Se Cd Se Cd Se Cd Se Cd Se Cd Se Cd Se Cd Se Cd Se Cd Se Cd Se Cd Se Cd Se Cd Se Cd Se Li Zn N Li Zn N Li Zn N Li Zn N Li Zn N Li Zn N Li Zn N Li Zn N Li Zn N Li Zn N Li Zn N Li Zn N Li Zn N Li Zn N Li Zn N Li Zn N Li Zn N Li Zn N Li Zn N Li Zn N Li Zn N Li Zn N Li Zn N Li Zn N Li Zn N Li Zn N Li Zn N Li Zn N Li Zn N Li Zn N Li Zn N Li Zn N Li Zn N Li Zn N Li Zn N Li Zn N Li Zn N Li Zn N Li Zn N", "substrate_atoms": 44, "positions_from_the_learned_potential_A": [[-4.32, 0.48, 7.33], [-2.15, 1.69, 6.6], [-2.16, 3.07, 8.82], [-4.32, 4.6, 8.99], [-4.32, 0.04, 11.15], [-2.16, 1.57, 11.06], [-2.16, 3.06, 13.26], [-4.32, 4.58, 13.26], [-4.32, 0.0, 15.42], [-2.16, 1.53, 15.42], [-2.16, 3.06, 17.58], [-4.32, 4.58, 17.58], [-4.32, 0.0, 19.74], [-2.16, 1.53, 19.74], [-2.16, 3.06, 21.9], [-4.32, 4.58, 21.9], [-4.24, 5.95, 24.16], [-2.24, 1.56, 24.05], [-2.25, 3.04, 26.26], [-4.37, 4.64, 26.5], [-4.38, 0.85, 28.31], [-1.85, 0.92, 27.82], [-8.64, 0.48, 7.33], [-6.48, 1.69, 6.6], [-6.48, 3.07, 8.82], [-8.64, 4.6, 8.99], [-8.64, 0.04, 11.15], [-6.48, 1.57, 11.06], [-6.48, 3.06, 13.26], [0.0, 4.58, 13.26], [0.0, 0.0, 15.42], [-6.48, 1.53, 15.42], [-6.48, 3.06, 17.58], [0.0, 4.58, 17.58], [0.0, 0.0, 19.74], [-6.48, 1.53, 19.74], [-6.48, 3.06, 21.9], [0.0, 4.58, 21.9], [-0.09, 0.06, 24.05], [-6.43, 1.37, 23.94], [-6.39, 3.15, 25.79], [-8.63, 4.46, 26.09], [-7.91, 5.57, 28.32], [-6.82, 1.9, 28.16], [-2.36, 1.08, 51.0], [-6.55, 0.9, 50.55], [-7.44, 5.22, 50.68], [-8.17, 0.15, 49.01], [-6.71, 4.19, 49.12], [-7.42, 2.14, 49.13], [-5.25, 5.19, 47.4], [-0.93, 5.18, 47.37], [-7.42, 5.19, 47.37], [-8.14, 0.1, 45.7], [-0.94, 2.14, 45.7], [-1.66, 0.1, 45.7], [-8.14, 3.15, 44.0], [-6.7, 1.12, 44.0], [-7.42, 5.19, 44.0], [-8.14, 0.1, 42.31], [-0.94, 2.14, 42.31], [-7.42, 2.14, 42.31], [-2.38, 1.12, 40.61], [-6.7, 1.12, 40.61], [-7.42, 5.19, 40.61], [-8.14, 0.1, 38.91], [-0.94, 2.14, 38.91], [-7.42, 2.14, 38.91], [-8.14, 3.15, 37.22], [-0.94, 5.19, 37.22], [-7.42, 5.19, 37.22], [-8.14, 0.1, 35.52], [-6.7, 4.17, 35.52], [-1.66, 0.1, 35.52], [-8.12, 3.14, 33.86], [-6.68, 1.09, 33.87], [-7.42, 5.19, 33.83], [-8.14, 0.19, 32.2], [-0.87, 2.2, 32.08], [-7.42, 2.14, 32.22], [-0.67, 2.7, 29.03], [-6.69, 1.25, 30.56], [-7.45, 5.38, 30.5], [-5.24, 5.16, 51.0], [-0.79, 4.97, 50.55], [-1.68, 3.18, 50.68], [-2.41, 4.22, 49.01], [-0.95, 2.15, 49.12], [-1.66, 0.1, 49.13], [-8.13, 3.15, 47.4], [-3.81, 3.14, 47.37], [-1.66, 3.16, 47.37], [-2.38, 4.17, 45.7], [-3.82, 0.1, 45.7], [-4.54, 4.17, 45.7], [-2.38, 1.12, 44.0], [-0.94, 5.19, 44.0], [-1.66, 3.16, 44.0], [-2.38, 4.17, 42.31], [-3.82, 0.1, 42.31], [-1.66, 0.1, 42.31], [-5.26, 5.19, 40.61], [-0.94, 5.19, 40.61], [-1.66, 3.16, 40.61], [-2.38, 4.17, 38.91], [-3.82, 0.1, 38.91], [-1.66, 0.1, 38.91], [-2.38, 1.12, 37.22], [-3.82, 3.16, 37.22], [-1.66, 3.16, 37.22], [-2.38, 4.17, 35.52], [-0.94, 2.14, 35.52], [-4.54, 4.17, 35.52], [-2.33, 1.12, 33.81], [-0.92, 5.18, 33.84], [-1.66, 3.16, 33.85], [-2.42, 4.21, 32.22], [-3.78, 0.11, 32.13], [-1.63, 0.09, 32.11], [-2.25, 1.05, 30.31], [-0.72, 4.86, 30.72], [-1.74, 3.2, 30.58], [-8.12, 3.12, 51.0], [-3.67, 2.94, 50.55], [-4.56, 1.15, 50.68], [-5.29, 2.19, 49.01], [-3.83, 0.12, 49.12], [-4.54, 4.18, 49.13], [-2.37, 1.11, 47.4], [-6.69, 1.1, 47.37], [-4.54, 1.12, 47.37], [-5.26, 2.14, 45.7], [-6.7, 4.17, 45.7], [-7.42, 2.14, 45.7], [-5.26, 5.19, 44.0], [-3.82, 3.16, 44.0], [-4.54, 1.12, 44.0], [-5.26, 2.14, 42.31], [-6.7, 4.17, 42.31], [-4.54, 4.17, 42.31], [-8.14, 3.15, 40.61], [-3.82, 3.16, 40.61], [-4.54, 1.12, 40.61], [-5.26, 2.14, 38.91], [-6.7, 4.17, 38.91], [-4.54, 4.17, 38.91], [-5.26, 5.19, 37.22], [-6.7, 1.12, 37.22], [-4.54, 1.12, 37.22], [-5.26, 2.14, 35.52], [-3.82, 0.1, 35.52], [-7.42, 2.14, 35.52], [-5.29, 5.15, 33.76], [-3.8, 3.14, 33.86], [-4.53, 1.12, 33.85], [-5.29, 2.16, 32.25], [-6.82, 4.11, 32.02], [-4.58, 4.17, 32.08], [-5.36, 5.25, 30.44], [-3.69, 2.96, 30.67], [-4.57, 1.14, 30.58]], "relaxed_positions_A": [[-4.32, 0.48, 7.33], [-2.15, 1.69, 6.6], [-2.16, 3.07, 8.82], [-4.32, 4.6, 8.99], [-4.32, 0.04, 11.15], [-2.16, 1.57, 11.06], [-2.16, 3.06, 13.26], [-4.32, 4.58, 13.26], [-4.32, 0.0, 15.42], [-2.16, 1.53, 15.42], [-2.16, 3.06, 17.58], [-4.32, 4.58, 17.58], [-4.32, 0.0, 19.74], [-2.16, 1.53, 19.74], [-2.16, 3.06, 21.9], [-4.32, 4.58, 21.9], [-4.24, 5.95, 24.17], [-2.24, 1.56, 24.04], [-2.25, 3.05, 26.26], [-4.37, 4.65, 26.48], [-4.39, 0.89, 28.33], [-1.86, 0.92, 27.8], [-8.64, 0.48, 7.33], [-6.48, 1.69, 6.6], [-6.48, 3.07, 8.82], [-8.64, 4.6, 8.99], [-8.64, 0.04, 11.15], [-6.48, 1.57, 11.06], [-6.48, 3.06, 13.26], [0.0, 4.58, 13.26], [0.0, 0.0, 15.42], [-6.48, 1.53, 15.42], [-6.48, 3.06, 17.58], [0.0, 4.58, 17.58], [0.0, 0.0, 19.74], [-6.48, 1.53, 19.74], [-6.48, 3.06, 21.9], [0.0, 4.58, 21.9], [-0.09, 0.07, 24.05], [-6.43, 1.36, 23.92], [-6.39, 3.12, 25.8], [-8.63, 4.47, 26.08], [-7.89, 5.53, 28.33], [-6.84, 1.88, 28.15], [-2.35, 1.08, 51.02], [-6.54, 0.9, 50.57], [-7.43, 5.22, 50.7], [-8.17, 0.15, 49.03], [-6.71, 4.19, 49.14], [-7.42, 2.14, 49.15], [-5.25, 5.18, 47.41], [-0.92, 5.18, 47.38], [-7.42, 5.19, 47.39], [-8.13, 0.1, 45.72], [-0.93, 2.13, 45.72], [-1.65, 0.1, 45.72], [-8.13, 3.15, 44.02], [-6.69, 1.12, 44.02], [-7.41, 5.19, 44.02], [-8.13, 0.1, 42.32], [-0.93, 2.13, 42.32], [-7.41, 2.14, 42.32], [-2.37, 1.11, 40.63], [-6.69, 1.12, 40.63], [-7.41, 5.19, 40.63], [-8.13, 0.1, 38.93], [-0.93, 2.13, 38.93], [-7.41, 2.14, 38.93], [-8.13, 3.15, 37.23], [-0.93, 5.19, 37.23], [-7.41, 5.19, 37.23], [-8.13, 0.1, 35.53], [-6.69, 4.17, 35.53], [-1.65, 0.1, 35.53], [-8.12, 3.14, 33.87], [-6.68, 1.08, 33.89], [-7.42, 5.19, 33.83], [-8.14, 0.19, 32.2], [-0.86, 2.2, 32.09], [-7.41, 2.14, 32.22], [-0.69, 2.7, 29.03], [-6.68, 1.26, 30.57], [-7.44, 5.38, 30.5], [-5.24, 5.16, 51.02], [-0.78, 4.97, 50.57], [-1.67, 3.18, 50.7], [-2.41, 4.22, 49.03], [-0.94, 2.15, 49.14], [-1.66, 0.1, 49.15], [-8.13, 3.15, 47.41], [-3.8, 3.14, 47.38], [-1.65, 3.16, 47.39], [-2.37, 4.17, 45.72], [-3.81, 0.1, 45.72], [-4.53, 4.17, 45.72], [-2.37, 1.11, 44.02], [-0.93, 5.19, 44.02], [-1.65, 3.15, 44.02], [-2.37, 4.17, 42.32], [-3.81, 0.1, 42.32], [-1.65, 0.1, 42.32], [-5.25, 5.19, 40.63], [-0.93, 5.19, 40.63], [-1.65, 3.15, 40.63], [-2.37, 4.17, 38.93], [-3.81, 0.1, 38.93], [-1.65, 0.1, 38.93], [-2.37, 1.11, 37.23], [-3.81, 3.15, 37.23], [-1.65, 3.15, 37.23], [-2.37, 4.17, 35.53], [-0.93, 2.13, 35.53], [-4.53, 4.17, 35.53], [-2.32, 1.12, 33.81], [-0.91, 5.18, 33.85], [-1.66, 3.16, 33.86], [-2.42, 4.22, 32.23], [-3.78, 0.11, 32.14], [-1.63, 0.09, 32.12], [-2.25, 1.04, 30.33], [-0.73, 4.86, 30.72], [-1.74, 3.19, 30.58], [-8.12, 3.12, 51.02], [-3.66, 2.94, 50.57], [-4.55, 1.14, 50.7], [-5.29, 2.18, 49.03], [-3.83, 0.11, 49.14], [-4.54, 4.18, 49.15], [-2.37, 1.11, 47.41], [-6.68, 1.1, 47.38], [-4.54, 1.12, 47.39], [-5.25, 2.13, 45.72], [-6.69, 4.17, 45.72], [-7.41, 2.14, 45.72], [-5.25, 5.19, 44.02], [-3.81, 3.15, 44.02], [-4.53, 1.12, 44.02], [-5.25, 2.13, 42.32], [-6.69, 4.17, 42.32], [-4.53, 4.17, 42.32], [-8.13, 3.15, 40.63], [-3.81, 3.15, 40.63], [-4.53, 1.12, 40.63], [-5.25, 2.13, 38.93], [-6.69, 4.17, 38.93], [-4.53, 4.17, 38.93], [-5.25, 5.19, 37.23], [-6.69, 1.12, 37.23], [-4.53, 1.12, 37.23], [-5.25, 2.13, 35.53], [-3.81, 0.1, 35.53], [-7.41, 2.14, 35.53], [-5.29, 5.14, 33.77], [-3.79, 3.13, 33.88], [-4.53, 1.12, 33.86], [-5.29, 2.16, 32.27], [-6.83, 4.11, 32.02], [-4.58, 4.17, 32.09], [-5.35, 5.25, 30.46], [-3.69, 2.96, 30.7], [-4.57, 1.14, 30.58]], "largest_force_eV_per_A": 0.037}, "notes_on_the_results": {"warnings": ["The joined cell has rearranged, moving an atom of Li in LiZnN by 1.9 Å, and another search could end elsewhere.", "The crystals have begun to react or mix, and the values include that. These atoms have lost at least half of their shortest bonds to their own crystal, and are bonded to the other: 1 Li of LiZnN (from N to Se)."]}, "run_times": ["structure search with the learned potential PET-MAD and D3 (161 atoms): 232 s on 16 vCPUs (Intel Xeon).", "r²SCAN+rVV10 potentials and edges of a bulk crystal in our DFT code, 2 runs (2 to 3 atoms): 3 to 6 s each on 16 vCPUs (AMD EPYC, Intel Xeon).", "HSE06 band edges of a bulk crystal in our DFT code, 2 runs (2 to 3 atoms): 5 to 11 s each on 16 vCPUs (AMD EPYC, Intel Xeon).", "r²SCAN+rVV10 relaxation of a slab in our DFT code, 3 runs (44 to 161 atoms): 56 to 460 s each on 16 vCPUs (Intel Xeon).", "r²SCAN+rVV10 single point of a slab in our DFT code, 3 runs (44 to 161 atoms): 106 to 482 s each on 16 vCPUs (Intel Xeon)."]}